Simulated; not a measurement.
{"material": "amorphous Si₁₆Te₈₄", "family": "chalcogenide glasses", "design": {"Ge": 0, "As": 0, "Sb": 0, "Si": 16, "Ga": 0, "chalcogens": {"Te": 100}}, "nominal_atomic_percent": {"Si": 16, "Te": 84.0}, "method": "One small cell of this glass, which a learned potential quenched from the melt. r²SCAN-D3 in the DFT code relaxed the atoms without spin, in a cell whose volume the potential had set, and HSE06 was run on the result. A gap lies between a cell's highest filled and lowest empty levels at Γ. The gap without tail states leaves about four orbitals per hundred atoms out of each band. The formation energy is from the elements' crystals, with no correction. The quench is many orders of magnitude faster than any real melt's, and the glass has no hydrogen or pores, so a deposited film may be denser or lighter. This composition may crystallise or unmix when it is really melted. In tests r²SCAN-D3 lowered the potential's resting cells by 20 to 75 meV/atom, so the potential's structures are approximate.", "check_against_measurements": "None of these values has been checked against measurements.", "atoms_in_the_cell": {"Si": 13, "Te": 68}, "shows_crystalline_order": false, "formation_energy_ev_per_atom": 0.059, "r2scan_gap_ev": 0.721, "r2scan_gap_without_tail_states_ev": 1.103, "hse06_gap_ev": 1.05, "hse06_gap_without_tail_states_ev": 1.487, "relaxation": {"converged": true, "steps": 53, "energy_change_ev": -3.087, "largest_force_left_ev_per_angstrom": 0.034}, "structure_from_the_learned_potential": {"cubic_cell_side_angstrom": 14.354, "positions_angstrom": {"Si": [[4.881, 9.367, 10.605], [8.553, 3.35, 1.844], [0.083, 4.935, 6.546], [10.806, 5.932, 0.185], [3.093, 9.289, 13.837], [4.154, 11.309, 13.352], [5.778, 9.19, 7.461], [7.021, 2.487, 12.66], [1.822, 4.467, 1.41], [11.071, 10.84, 11.361], [3.878, 3.142, 12.899], [1.737, 12.455, 0.966], [13.553, 9.393, 7.854]], "Te": [[5.806, 4.708, 12.509], [9.857, 6.66, 6.917], [9.133, 2.394, 11.287], [5.567, 3.291, 4.448], [4.968, 2.686, 8.513], [7.574, 10.482, 1.99], [7.15, 5.402, 2.09], [11.61, 14.072, 13.511], [0.541, 5.809, 8.89], [6.675, 14.166, 9.116], [1.718, 3.619, 11.755], [1.381, 10.705, 4.962], [4.397, 13.825, 6.276], [12.782, 7.327, 1.011], [11.587, 5.663, 12.134], [2.783, 8.251, 11.539], [10.952, 5.607, 4.607], [3.592, 2.731, 1.007], [14.021, 11.539, 9.154], [12.573, 7.492, 9.186], [7.304, 5.876, 6.192], [8.582, 7.094, 0.385], [2.394, 4.305, 5.659], [2.777, 12.479, 11.549], [7.613, 3.524, 7.877], [3.778, 5.133, 7.965], [9.186, 5.172, 10.9], [13.894, 1.208, 1.468], [8.446, 2.328, 4.155], [0.397, 3.285, 3.186], [11.613, 9.233, 2.604], [4.267, 12.656, 1.128], [4.556, 7.96, 5.576], [0.48, 5.225, 13.758], [13.45, 6.73, 5.037], [13.532, 10.522, 11.683], [7.744, 10.396, 6.409], [12.03, 10.064, 5.943], [1.866, 1.424, 9.156], [13.65, 0.776, 10.149], [1.387, 8.563, 6.875], [4.29, 10.866, 8.648], [4.01, 10.383, 4.255], [11.493, 11.642, 0.747], [10.844, 0.84, 3.522], [4.326, 0.89, 3.887], [9.957, 10.003, 13.459], [1.749, 14.009, 6.977], [6.361, 7.7, 9.431], [1.061, 13.844, 13.309], [1.024, 10.004, 0.732], [8.368, 11.813, 9.064], [10.199, 9.458, 9.447], [8.397, 0.814, 7.212], [4.512, 7.696, 0.836], [13.114, 2.772, 6.418], [12.0, 12.722, 6.657], [7.534, 1.438, 0.558], [10.269, 13.245, 11.16], [7.791, 8.692, 4.064], [2.666, 6.554, 2.597], [12.067, 2.72, 8.979], [5.023, 1.038, 12.016], [10.976, 3.65, 1.249], [9.787, 12.907, 4.663], [7.254, 12.929, 3.161], [0.577, 13.39, 2.996], [6.316, 10.603, 12.312]]}}, "structure_relaxed_by_dft": {"cubic_cell_side_angstrom": 14.354, "positions_angstrom": {"Si": [[4.643, 9.274, 10.545], [8.416, 3.31, 1.978], [14.327, 4.82, 6.363], [10.67, 6.227, 0.277], [3.121, 9.502, 13.823], [4.232, 11.457, 13.199], [5.573, 8.854, 7.445], [7.4, 2.503, 12.7], [1.869, 4.555, 0.912], [11.06, 10.529, 11.896], [4.445, 3.291, 12.813], [1.959, 12.754, 0.779], [13.559, 9.478, 8.094]], "Te": [[6.466, 4.824, 12.654], [9.986, 6.057, 6.803], [9.65, 2.258, 11.627], [5.733, 3.283, 4.5], [4.652, 3.239, 9.133], [7.759, 10.091, 2.626], [7.017, 5.371, 2.363], [9.265, 13.932, 12.986], [0.307, 5.825, 8.701], [6.484, 13.273, 7.729], [2.706, 4.396, 11.341], [1.29, 10.56, 5.057], [4.251, 0.288, 6.63], [12.89, 7.375, 0.887], [11.316, 6.387, 12.212], [2.483, 8.478, 11.604], [10.899, 5.319, 4.228], [3.675, 2.83, 0.807], [14.062, 11.295, 9.783], [12.395, 7.462, 9.076], [7.307, 5.479, 6.684], [8.45, 7.276, 0.81], [2.26, 4.201, 5.436], [2.878, 12.673, 11.454], [7.425, 3.318, 8.475], [3.745, 5.341, 7.518], [9.391, 5.071, 10.655], [13.846, 1.323, 1.328], [8.481, 2.262, 4.279], [0.155, 3.692, 2.606], [12.103, 9.245, 2.722], [4.511, 12.839, 0.919], [4.567, 7.859, 5.318], [0.53, 4.577, 13.151], [13.227, 6.669, 4.955], [13.49, 9.964, 12.105], [7.667, 10.073, 6.634], [12.242, 10.659, 6.249], [1.209, 1.455, 8.719], [13.376, 1.545, 10.227], [1.217, 8.388, 6.953], [4.126, 10.661, 8.463], [4.043, 10.499, 4.647], [11.645, 11.514, 1.233], [10.927, 0.728, 3.374], [4.495, 0.836, 3.974], [9.717, 10.37, 14.004], [1.118, 13.477, 6.953], [5.968, 7.39, 9.473], [1.236, 14.175, 13.157], [1.248, 10.321, 0.931], [9.256, 11.517, 8.904], [9.721, 9.084, 10.288], [8.872, 0.137, 7.11], [4.568, 7.767, 0.641], [12.947, 2.695, 6.168], [12.614, 13.287, 6.967], [7.375, 1.435, 0.653], [10.838, 12.913, 10.892], [8.802, 8.43, 4.758], [2.495, 6.73, 2.112], [11.57, 3.1, 8.467], [5.447, 1.169, 11.755], [10.706, 3.789, 1.04], [9.775, 12.988, 4.673], [7.231, 12.623, 3.584], [0.726, 13.691, 2.791], [6.262, 10.473, 12.109]]}}, "run_times": ["a learned potential's quench at 0.5 K/ps in LAMMPS, 4 melts to a run, 4 runs (400 atoms): 4,184 to 6,416 s each on 4 vCPUs (AMD EPYC).", "a learned potential's quench of 6 small cells in LAMMPS (81 atoms): 201 s on 4 vCPUs (AMD EPYC).", "r²SCAN-D3 relaxation, 6 runs (81 atoms): 338 to 1,025 s each on 16 vCPUs (AMD EPYC, Intel Xeon).", "r²SCAN-D3 single point, 6 runs (81 atoms): 10 to 18 s each on 16 vCPUs (AMD EPYC, Intel Xeon).", "HSE06 single point, 6 runs (81 atoms): 44 to 83 s each on 16 vCPUs (AMD EPYC, Intel Xeon)."]}